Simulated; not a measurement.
{"property": "local vibrational modes of a defect", "host": "4H-SiC", "formula": "SiC", "defect": "an interstitial H", "symbol": "H_i", "charge": "-1", "space_group_of_the_host": "P6_3mc", "series": ["Local modes of an interstitial atom in 4H-SiC", "Local modes of H_i in 4H-SiC, by charge", "Local modes of H_i(-1) across hosts"], "method": "Every value is calculated by DFT, and not measured, in the plane-wave PAW program VASP 6.6.1, and is in the meta-GGA r²SCAN unless it's under another method's name. The cell has 160 sites, on the lattice of r²SCAN in our DFT code, with one mean-value k-point, a cutoff of 500 eV and the PAW files C_GW_new, H_GW and Si. Its charge has a uniform background, and its forces no correction for that. Each run began with a rough one in PBEsol, from neutral atoms, whose mismatch in charge can set off a BRMIX warning there. The form and spin that it starts from were the lowest at this charge in HSE06, in a search of many sites, shapes and spins in our DFT code, on an earlier build, in which this charge is stable for some Fermi levels. That leaves out states whose carrier spreads into the host's bands. Such a search misses a lower form in about 4% of cases. r²SCAN relaxed that start, and moved the light atom (H#1) by ±0.02 Å along three axes. The other force constants began as the perfect supercell's in r²SCAN, with guessed springs for new bonds. Those that a local mode needs were then calculated, by further moves along it, until at least 95% of it lay along calculated moves. That analysis is by our own code. To compare methods, r²SCAN, the screened hybrid HSE06 and the GGAs PBEsol and RPBE were each set to relax the defect in a cell of 96 sites with one k-point, and to move it there along the highest of those modes, up to three (only the highest of a degenerate set), allowing for a small change in their shape. All keep that one lattice. Each method's own would change its values. There is no dispersion term, spin–orbit coupling, temperature or zero-point expansion of the lattice.", "lab_check": "For modes of H, r²SCAN passed a check against 43 measured lines, mostly stretches, in Si, Ge, III–V and II–VI compounds and oxides. Taking the anharmonic fundamental where one is given, it was 3.3% off on average and 12% at worst, and its changes between defects in one host were 15% off, with the right sign in all 61 that were over 3%. Ten of those stretches have only a harmonic value, which was 5% too high on average. With the same anharmonic shifts, HSE06 was about 4% off (mostly too high), PBEsol 6% (mostly too low) and RPBE 3%. Over both H and heavier atoms, 45 isotope shifts were 4.6% off. Most of the measured lines were read in abstracts, reviews and tables, and no mode in a gap of the host's bands was among them.", "known_error": "Most defects' modes in such crystals differ by under 3% between this cell and a smaller one. But among those for which the smaller was given up, as here, they differed by up to 15%, and no cell larger than this one was tried. Harder PAW files at 950 eV changed 115 defects' modes by 0.5% on average and 7% at most. Moving every atom changed three defects' by at most 0.2%. A mode near a band's edge can count as local in one cell and not in another, and one can be missed if it's weakly localised, above all in a gap, or if it lies mostly on a displaced neighbour. Under 1,000 cm⁻¹ HSE06's values, which come from its forces, are now and then rough. ", "definitions": "A local mode here lies outside the perfect crystal's phonon bands (over 1% above their top, or in a gap and 2.5% clear of them), and has at least 30% of its kinetic energy on the light atoms and their neighbours. The defect's other atoms may have modes of their own, which are given apart, and only where they were calculated and lie over 2% above the bands. The point group is that of the atoms within about 3 Å of the defect, to 0.05 Å. Modes that it makes degenerate are given as one, at their mean, since the cell's shape and its k-points can split them, and can lower the point group too. Wavenumbers are harmonic unless they're called anharmonic, and are for each element's commonest isotope. Whether a mode shows in infrared absorption or Raman scattering isn't calculated. A light atom's force constants and own wavenumbers are with every other atom held, along its three principal axes, and aren't lines of a spectrum. Its quartiles are those of the wavenumbers among which its kinetic energy along that axis is shared once all atoms move. Inside the host's bands these are rough, since they rest mostly on the perfect crystal's force constants, and are no sharp lines. A small v is a vacancy.", "notes": ["A smaller cell, of 96 sites, was tried first and given up. A light atom's bond came out 0.7% off the search's."], "structure_in_r²SCAN": {"shape": "One H lies between the sites, with 4 Si at 1.79 to 1.81 Å.", "point_group": "C3v", "atoms_Å": {"H#1": "0.000 0.000 0.000", "Si#2": "0.001 0.000 1.788", "Si#3": "-1.475 0.852 -0.619", "Si#4": "1.475 0.852 -0.617", "Si#5": "0.002 -1.705 -0.619", "C#6": "-1.579 0.912 1.274", "C#7": "0.002 -1.825 1.274", "C#8": "1.581 0.913 1.277"}, "largest_force_left_eV/Å": 0.007}, "electrons_in_r²SCAN": {"net_spin_μB": 0, "least_gap_within_one_spin_at_the_k_point_eV": 2.57, "energies_of_other_net_spins_above_it_unrelaxed_with_96_sites_and_one_k_point_eV": {"2 μB": 2.8}}, "top_of_the_host's_phonon_bands_in_r²SCAN": "956 cm⁻¹, from the force constants of a perfect cell of 160 sites. Those lack the long-range field of the longest longitudinal optical waves, which may lie higher, or in a gap. Without that field a gap among the optical bands can also close, and a mode in it then isn't listed.", "local_modes": [{"r²SCAN_wavenumber_cm⁻¹": 1494, "degeneracy": 1, "lies": "56% above the host's phonon bands", "shares_of_its_kinetic_energy": {"H#1": 0.94}, "moves_for_a_longest_of_1": {"H#1": "-0.01 0.00 -1.00"}, "changes_of_bonds_with_those_moves": {"H#1–Si#2": 1.0, "H#1–Si#4": -0.33, "H#1–Si#3": -0.35, "H#1–Si#5": -0.34, "H#1–C#6": 0.6, "H#1–C#7": 0.6, "H#1–C#8": 0.61}, "direction_of_H#1's_move": "0° from the c axis", "isotopes_in_r²SCAN": [{"change": "D in place of H at H#1", "wavenumber_cm⁻¹": 1097, "shift_cm⁻¹": -397.0, "ratio_of_H's_to_D's": 1.362}], "by_method_with_96_sites_and_one_k_point_cm⁻¹": {"r²SCAN": 1496, "HSE06": 1502, "PBEsol": 1453, "RPBE": 1467}, "methods'_range_as_%_of_their_mean": 3.3}, {"r²SCAN_wavenumber_cm⁻¹": 1463, "degeneracy": 2, "split_in_this_cell_into_cm⁻¹": [1468, 1459], "lies": "53% above the host's phonon bands", "shares_of_its_kinetic_energy": {"H#1": 0.94}, "isotopes_in_r²SCAN": [{"change": "D in place of H at H#1", "wavenumber_cm⁻¹": 1079, "shift_cm⁻¹": -384.4, "ratio_of_H's_to_D's": 1.356}], "by_method_with_96_sites_and_one_k_point_cm⁻¹": {"r²SCAN": 1453, "HSE06": 1462, "PBEsol": 1410, "RPBE": 1422}, "methods'_range_as_%_of_their_mean": 3.6}], "light_atoms_in_r²SCAN": [{"atom": "H#1", "neighbours_Å": {"Si#2": 1.788, "Si#4": 1.812, "Si#3": 1.812, "Si#5": 1.814, "C#6": 2.224, "C#7": 2.226, "C#8": 2.228}, "principal_axes": [{"axis": "0.00 0.01 1.00", "force_constant_eV/Å²": 7.93, "own_wavenumber_cm⁻¹": 1462, "quartiles_cm⁻¹": [1490, 1490, 1490]}, {"axis": "-0.52 0.85 0.00", "force_constant_eV/Å²": 7.62, "own_wavenumber_cm⁻¹": 1434, "quartiles_cm⁻¹": [1470, 1470, 1470]}, {"axis": "0.85 0.52 -0.01", "force_constant_eV/Å²": 7.52, "own_wavenumber_cm⁻¹": 1425, "quartiles_cm⁻¹": [1460, 1460, 1460]}], "harmonic_zero_point_energy_saved_by_D_meV": 78}], "bonds_by_method_with_96_sites_and_one_k_point_Å": {"mean from H#1 to Si#2, Si#4, Si#3 and Si#5": {"r²SCAN": 1.809, "HSE06": 1.81, "PBEsol": 1.816, "RPBE": 1.813}}, "host_crystal": {"primitive_cell_Å": ["3.0779 0.0000 0.0000", "-1.5390 2.6655 0.0000", "0.0000 0.0000 10.0772"], "supercell_matrices": {"160 sites": [[0, 4, 0], [2, -1, -1], [-5, -2, 0]], "96 sites": [[4, 2, 0], [-2, 2, 0], [1, 2, 1]]}}, "run_times": ["r²SCAN relaxation, force constants and local modes, in VASP, in the small cell (97 atoms): 1,197 s on 16 vCPUs (AMD EPYC).", "r²SCAN relaxation, force constants and local modes, in VASP, in the main cell (161 atoms): 1,639 s on 16 vCPUs (AMD EPYC).", "r²SCAN relaxation and displacements, in VASP, in the small cell (97 atoms): 576 s on 16 vCPUs (AMD EPYC).", "HSE06 relaxation and displacements, in VASP, in the small cell (97 atoms): 711 s on 32 vCPUs (AMD EPYC).", "PBEsol relaxation and displacements, in VASP, in the small cell (97 atoms): 172 s on 16 vCPUs (AMD EPYC).", "RPBE relaxation and displacements, in VASP, in the small cell (97 atoms): 186 s on 16 vCPUs (AMD EPYC).", "r²SCAN single point at another spin, in VASP, in the small cell (97 atoms): 130 s on 16 vCPUs (AMD EPYC)."]}